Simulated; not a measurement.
{"formula": "ScRh3Ga2", "space_group": "P-3m1", "property": "Bader charges", "method": {"name": "r²SCAN, with Bader's analysis of the density", "program": "our DFT code", "known_error": "In our tests on over 100 crystals, our DFT code's and VASP's mean charges of an element differed by 0.01 e in the median, and by about 0.3 e at most, in perchlorates, where our DFT code's match a calculation with all the electrons."}, "notes": ["Sites are numbered by element in the order of the structure's list, and are given only where an element's atoms differ by 0.05 e or more.", "A Bader charge is not an oxidation state: in a salt it's usually smaller, and in an alloy it also counts how the atoms share the space.", "Our own script averages the atoms' charges, and gives any maximum of the density on a bond between two like atoms of a non-metal or metalloid to those atoms.", "Electrons between the atoms, as in an electride, count as an atom's unless the density has a maximum there."], "caution": "The crystal's structure or ground state is in some doubt; see the notes after the results.", "values": {"mean_charges_e": {"Sc": 1.58, "Rh": -0.83, "Ga": 0.46}, "charges_of_unlike_sites_e": {"Rh1": -0.74, "Rh2": -0.88}, "mean_basin_volumes_Å3": {"Sc": 9.2, "Rh": 17.7, "Ga": 12.0}}, "structure": {"cell": {"a": 4.339, "c": 5.285}, "sites": [["Sc", "1a", 0, 0, 0], ["Rh", "1b", 0, 0, 0.5], ["Rh", "2d", "1/3", "2/3", 0.1849], ["Ga", "2d", "1/3", "2/3", 0.6763]], "relaxed_in": "r²SCAN", "starting_structure": "a guess, made by putting other elements into another crystal's structure, and relaxing or resizing it with learned potentials"}, "ground_state": {"method": "r²SCAN", "program": "our DFT code", "energy_above_hull_meV_per_atom": 3, "magnetic_order": "none"}, "notes_on_the_results": {"notes": ["The remaining notes are on the crystal's structure and ground state.", "Learned potentials relaxed some other structures of this formula and put them higher, and DFT didn't calculate them, so one may still be lower."]}, "run_times": {"this_property": ["Our DFT code, r²SCAN single point with Bader charges (6 atoms, 1,152 k-points): 14 s on 4 vCPUs (AMD EPYC)."]}}